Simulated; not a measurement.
{"series": "Selective deposition: Hf(NMe₂)₄ [tetrakis(dimethylamido)hafnium] on a layer of each inhibitor on bare C54-TiSi₂(001)", "what_changes": "the inhibitor", "about": "These values are gathered from the members' own records, and the series may have further members that aren't given here. A pair of members is compared in the methods that have both. The methods disagree on it if two put it in opposite orders, each by more than any stated margin, and it's otherwise too close to tell if one is within that margin. Signs are counted likewise. A percentage is null where the mean size is within the margin. Agreement between methods doesn't show that they're right.", "quantities": [{"quantity": "the whole precursor's adsorption energy on the full layer, in eV", "methods_and_checks": ["Plane-wave PAW DFT on slabs in the DFT code. Learned potentials proposed the structures, r²SCAN+rVV10 converged them, and any other method is a single point on those. Energies have no zero-point terms. Each member has the fastest of its searched reactions, by transition-state theory at 250 °C and 10 Pa, so the sort can change along the series. A product can fall back until its by-product leaves, or until a further step uses it up, which is assumed to take a second. An H atom that splits off an arriving molecule on a metal is assumed not to return. The layer is one packing in a small periodic cell, on an ideal slab, and a missing molecule repeats in every cell. A real layer has a range of gaps, and boundaries and dirt, and can spread aside to make room. A co-reactant can also change it, as by hydrolysing a silane's remaining ligands. So these numbers don't say whether a real film grows. No barrier in a layer has been checked against a measurement. Forty cases on layers were searched again, from another seed and with twice the effort. In r²SCAN+rVV10, 76 bound states moved by 0.06 eV on average (5% of the binding), and three were lower by 0.2 to 0.9 eV. 126 reactions' tops moved by 0.15 eV (13% of their mean distance from the gas's level): 12 were lower by 0.2 to 1.3 eV, and 14 higher by 0.2 to 1.0. So the fastest rate at 250 °C moved over a hundredfold on 17 of 75 faces. Both searches share their potentials and their rules for sites, and can miss the same path. These are calculated steps on ideal slabs, and no forecast of whether or where a film grows, even where the methods agree. A rule that we built on such steps called 22 of 50 published cases of selective deposition rightly (44%), where always saying “no selectivity” gets 25."], "members": [{"member": "AcOH [acetic acid]", "r²SCAN+rVV10": -1.02, "rev-vdW-DF2": -0.9, "optB88-vdW": -1.24}, {"member": "BuPO₃H₂ [butylphosphonic acid]", "rev-vdW-DF2": -0.73, "optB88-vdW": -1.14}, {"member": "BuSH [butanethiol]", "r²SCAN+rVV10": -0.59, "rev-vdW-DF2": -0.47, "optB88-vdW": -0.78}, {"member": "EtOH [ethanol]", "r²SCAN+rVV10": -0.62, "rev-vdW-DF2": -0.5, "optB88-vdW": -0.77}, {"member": "Hacac [acetylacetone (enol)]", "r²SCAN+rVV10": -0.61, "rev-vdW-DF2": -0.5, "optB88-vdW": -0.76}, {"member": "Si(nPr)(OMe)₃ [trimethoxy(propyl)silane]", "r²SCAN+rVV10": -0.79, "rev-vdW-DF2": -0.67, "optB88-vdW": -1.02}, {"member": "SiMe₂(NMe₂)₂ [bis(dimethylamino)dimethylsilane]", "r²SCAN+rVV10": -0.69, "rev-vdW-DF2": -0.61, "optB88-vdW": -0.89}, {"member": "SiMe₃(NMe₂) [(dimethylamino)trimethylsilane]", "r²SCAN+rVV10": -0.97, "rev-vdW-DF2": -0.83, "optB88-vdW": -1.16}, {"member": "aniline", "r²SCAN+rVV10": -0.65, "rev-vdW-DF2": -0.54, "optB88-vdW": -0.83}, {"member": "butanal", "r²SCAN+rVV10": -0.99, "rev-vdW-DF2": -0.88, "optB88-vdW": -1.3}, {"member": "pyridine", "r²SCAN+rVV10": -0.74, "rev-vdW-DF2": -0.6, "optB88-vdW": -0.93}]}, {"quantity": "the energy of the fastest reaction's top on the full layer, from the reactants, in eV", "methods_and_checks": ["Plane-wave PAW DFT on slabs in the DFT code. Learned potentials proposed the structures, r²SCAN+rVV10 converged them, and any other method is a single point on those. Energies have no zero-point terms. Each member has the fastest of its searched reactions, by transition-state theory at 250 °C and 10 Pa, so the sort can change along the series. A product can fall back until its by-product leaves, or until a further step uses it up, which is assumed to take a second. An H atom that splits off an arriving molecule on a metal is assumed not to return. The layer is one packing in a small periodic cell, on an ideal slab, and a missing molecule repeats in every cell. A real layer has a range of gaps, and boundaries and dirt, and can spread aside to make room. A co-reactant can also change it, as by hydrolysing a silane's remaining ligands. So these numbers don't say whether a real film grows. No barrier in a layer has been checked against a measurement. Forty cases on layers were searched again, from another seed and with twice the effort. In r²SCAN+rVV10, 76 bound states moved by 0.06 eV on average (5% of the binding), and three were lower by 0.2 to 0.9 eV. 126 reactions' tops moved by 0.15 eV (13% of their mean distance from the gas's level): 12 were lower by 0.2 to 1.3 eV, and 14 higher by 0.2 to 1.0. So the fastest rate at 250 °C moved over a hundredfold on 17 of 75 faces. Both searches share their potentials and their rules for sites, and can miss the same path. These are calculated steps on ideal slabs, and no forecast of whether or where a film grows, even where the methods agree. A rule that we built on such steps called 22 of 50 published cases of selective deposition rightly (44%), where always saying “no selectivity” gets 25."], "members": [{"member": "AcOH [acetic acid]", "note": "[C₂H₃O₂]* + Hf(NMe₂)₄ → NMe₂* + [C₂H₃O₂]Hf(NMe₂)₃*, where the inhibitor's group is in square brackets. Its top is a constrained structure, and no saddle. Somewhere on its path other bonds changed too, or an inhibitor was pushed up.", "r²SCAN+rVV10": -0.37, "rev-vdW-DF2": -0.15, "optB88-vdW": -0.52}, {"member": "BuPO₃H₂ [butylphosphonic acid]", "note": "[C₄H₁₀O₃P]H* + Hf(NMe₂)₄ → [C₄H₁₀O₃P]Hf(NMe₂)₃* + HNMe₂, where the inhibitor's group is in square brackets. Its top is a constrained structure, and no saddle. Somewhere on its path other bonds changed too, or an inhibitor was pushed up.", "r²SCAN+rVV10": -0.41, "rev-vdW-DF2": -0.34, "optB88-vdW": -0.83}, {"member": "BuSH [butanethiol]", "note": "Hf(NMe₂)₄ → C₈H₂₃HfN₄* + H*, by C–H scission. Its product has a HfC₈H₂₃N₄ with no bond to the face or the layer. Whether that would stay wasn't calculated.", "r²SCAN+rVV10": 2.74, "rev-vdW-DF2": 2.92, "optB88-vdW": 2.53}, {"member": "EtOH [ethanol]", "note": "[C₂H₅O]* + Hf(NMe₂)₄ → NMe₂* + [C₂H₅O]Hf(NMe₂)₃, where the inhibitor's group is in square brackets. Its top is a constrained structure, and no saddle. Somewhere on its path other bonds changed too, or an inhibitor was pushed up.", "r²SCAN+rVV10": 0.19, "rev-vdW-DF2": 0.45, "optB88-vdW": -0.1}, {"member": "Hacac [acetylacetone (enol)]", "note": "Hf(NMe₂)₄ → C₈H₂₃HfN₄* + H*, by C–H scission, where the product has changes beyond this equation (1 C–C bond formed with an inhibitor's C). Somewhere on its path other bonds changed too, or an inhibitor was pushed up.", "r²SCAN+rVV10": 1.14, "rev-vdW-DF2": 1.2, "optB88-vdW": 0.9}, {"member": "Si(nPr)(OMe)₃ [trimethoxy(propyl)silane]", "note": "Hf(NMe₂)₄ → C₈H₂₃HfN₄* + H*, by C–H scission.", "r²SCAN+rVV10": 0.11, "rev-vdW-DF2": 0.27, "optB88-vdW": 0.03}, {"member": "SiMe₂(NMe₂)₂ [bis(dimethylamino)dimethylsilane]", "note": "Hf(NMe₂)₄ → C₈H₂₃HfN₄* + H*, by C–H scission. Its product has a HfC₈H₂₃N₄ with no bond to the face or the layer. Whether that would stay wasn't calculated.", "r²SCAN+rVV10": 0.93, "rev-vdW-DF2": 0.97, "optB88-vdW": 0.7}, {"member": "SiMe₃(NMe₂) [(dimethylamino)trimethylsilane]", "note": "Hf(NMe₂)₄ → C₈H₂₃HfN₄* + H*, by C–H scission.", "r²SCAN+rVV10": -0.16, "rev-vdW-DF2": -0.09, "optB88-vdW": -0.34}, {"member": "aniline", "note": "Hf(NMe₂)₄ → C₈H₂₃HfN₄* + H*, by C–H scission. Somewhere on its path inhibitors have moved across the face, with no barrier calculated for that. Somewhere on its path other bonds changed too, or an inhibitor was pushed up.", "r²SCAN+rVV10": 2.12, "rev-vdW-DF2": 2.35, "optB88-vdW": 2.04}, {"member": "butanal", "note": "Hf(NMe₂)₄ → C₈H₂₃HfN₄* + H*, by C–H scission. Its product has a HfC₈H₂₃N₄ with no bond to the face or the layer. Whether that would stay wasn't calculated. Somewhere on its path inhibitors have moved across the face, with no barrier calculated for that.", "r²SCAN+rVV10": 0.08, "rev-vdW-DF2": 0.16, "optB88-vdW": -0.25}, {"member": "pyridine", "note": "Hf(NMe₂)₄ → C₈H₂₃HfN₄* + H*, by C–H scission. Somewhere on its path other bonds changed too, or an inhibitor was pushed up.", "r²SCAN+rVV10": 1.79, "rev-vdW-DF2": 1.76, "optB88-vdW": 1.47}]}, {"quantity": "the whole precursor's adsorption energy on the layer with one molecule missing, in eV", "methods_and_checks": ["Plane-wave PAW DFT on slabs in the DFT code. Learned potentials proposed the structures, r²SCAN+rVV10 converged them, and any other method is a single point on those. Energies have no zero-point terms. Each member has the fastest of its searched reactions, by transition-state theory at 250 °C and 10 Pa, so the sort can change along the series. A product can fall back until its by-product leaves, or until a further step uses it up, which is assumed to take a second. An H atom that splits off an arriving molecule on a metal is assumed not to return. The layer is one packing in a small periodic cell, on an ideal slab, and a missing molecule repeats in every cell. A real layer has a range of gaps, and boundaries and dirt, and can spread aside to make room. A co-reactant can also change it, as by hydrolysing a silane's remaining ligands. So these numbers don't say whether a real film grows. No barrier in a layer has been checked against a measurement. Forty cases on layers were searched again, from another seed and with twice the effort. In r²SCAN+rVV10, 76 bound states moved by 0.06 eV on average (5% of the binding), and three were lower by 0.2 to 0.9 eV. 126 reactions' tops moved by 0.15 eV (13% of their mean distance from the gas's level): 12 were lower by 0.2 to 1.3 eV, and 14 higher by 0.2 to 1.0. So the fastest rate at 250 °C moved over a hundredfold on 17 of 75 faces. Both searches share their potentials and their rules for sites, and can miss the same path. These are calculated steps on ideal slabs, and no forecast of whether or where a film grows, even where the methods agree. A rule that we built on such steps called 22 of 50 published cases of selective deposition rightly (44%), where always saying “no selectivity” gets 25."], "members": [{"member": "AcOH [acetic acid]", "r²SCAN+rVV10": -2.31, "rev-vdW-DF2": -1.96, "optB88-vdW": -2.25}, {"member": "BuPO₃H₂ [butylphosphonic acid]", "r²SCAN+rVV10": -0.91, "rev-vdW-DF2": -0.82, "optB88-vdW": -1.26}, {"member": "BuSH [butanethiol]", "r²SCAN+rVV10": -0.69, "rev-vdW-DF2": -0.57, "optB88-vdW": -0.91}, {"member": "EtOH [ethanol]", "r²SCAN+rVV10": -0.83, "rev-vdW-DF2": -0.72, "optB88-vdW": -1.05}, {"member": "Hacac [acetylacetone (enol)]", "r²SCAN+rVV10": -2.41, "rev-vdW-DF2": -2.07, "optB88-vdW": -2.4}, {"member": "Si(nPr)(OMe)₃ [trimethoxy(propyl)silane]", "r²SCAN+rVV10": -3.47, "rev-vdW-DF2": -3.2, "optB88-vdW": -3.44}, {"member": "SiMe₂(NMe₂)₂ [bis(dimethylamino)dimethylsilane]", "r²SCAN+rVV10": -3.21, "rev-vdW-DF2": -2.91, "optB88-vdW": -3.16}, {"member": "SiMe₃(NMe₂) [(dimethylamino)trimethylsilane]", "r²SCAN+rVV10": -3.12, "rev-vdW-DF2": -2.88, "optB88-vdW": -3.05}, {"member": "aniline", "r²SCAN+rVV10": -0.91, "rev-vdW-DF2": -0.79, "optB88-vdW": -1.2}, {"member": "butanal", "r²SCAN+rVV10": -1.02, "rev-vdW-DF2": -0.9, "optB88-vdW": -1.3}, {"member": "pyridine", "r²SCAN+rVV10": -0.95, "rev-vdW-DF2": -0.83, "optB88-vdW": -1.17}]}, {"quantity": "the energy of the fastest reaction's top on the layer with one molecule missing, from the reactants, in eV", "methods_and_checks": ["Plane-wave PAW DFT on slabs in the DFT code. Learned potentials proposed the structures, r²SCAN+rVV10 converged them, and any other method is a single point on those. Energies have no zero-point terms. Each member has the fastest of its searched reactions, by transition-state theory at 250 °C and 10 Pa, so the sort can change along the series. A product can fall back until its by-product leaves, or until a further step uses it up, which is assumed to take a second. An H atom that splits off an arriving molecule on a metal is assumed not to return. The layer is one packing in a small periodic cell, on an ideal slab, and a missing molecule repeats in every cell. A real layer has a range of gaps, and boundaries and dirt, and can spread aside to make room. A co-reactant can also change it, as by hydrolysing a silane's remaining ligands. So these numbers don't say whether a real film grows. No barrier in a layer has been checked against a measurement. Forty cases on layers were searched again, from another seed and with twice the effort. In r²SCAN+rVV10, 76 bound states moved by 0.06 eV on average (5% of the binding), and three were lower by 0.2 to 0.9 eV. 126 reactions' tops moved by 0.15 eV (13% of their mean distance from the gas's level): 12 were lower by 0.2 to 1.3 eV, and 14 higher by 0.2 to 1.0. So the fastest rate at 250 °C moved over a hundredfold on 17 of 75 faces. Both searches share their potentials and their rules for sites, and can miss the same path. These are calculated steps on ideal slabs, and no forecast of whether or where a film grows, even where the methods agree. A rule that we built on such steps called 22 of 50 published cases of selective deposition rightly (44%), where always saying “no selectivity” gets 25."], "members": [{"member": "AcOH [acetic acid]", "note": "Hf(NMe₂)₄ → C₈H₂₃HfN₄* + H*, by C–H scission. Somewhere on its path other bonds changed too, or an inhibitor was pushed up.", "r²SCAN+rVV10": -0.62, "rev-vdW-DF2": -0.41, "optB88-vdW": -0.61}, {"member": "BuPO₃H₂ [butylphosphonic acid]", "note": "[C₄H₉O₃P]H* + Hf(NMe₂)₄ → [C₄H₉O₃P]Hf(NMe₂)₃* + HNMe₂, where the inhibitor's group is in square brackets. Its top is a constrained structure, and no saddle. Somewhere on its path other bonds changed too, or an inhibitor was pushed up.", "r²SCAN+rVV10": -0.6, "rev-vdW-DF2": -0.32, "optB88-vdW": -0.83}, {"member": "BuSH [butanethiol]", "note": "Hf(NMe₂)₄ → C₈H₂₃HfN₄* + H*, by C–H scission. Its product has a HfC₈H₂₃N₄ with no bond to the face or the layer. Whether that would stay wasn't calculated. Somewhere on its path other bonds changed too, or an inhibitor was pushed up.", "r²SCAN+rVV10": 1.48, "rev-vdW-DF2": 1.63, "optB88-vdW": 1.2}, {"member": "EtOH [ethanol]", "note": "Hf(NMe₂)₄ → C₈H₂₃HfN₄* + H*, by C–H scission. Its product has a HfC₈H₂₃N₄ with no bond to the face or the layer. Whether that would stay wasn't calculated. Somewhere on its path inhibitors have moved across the face, with no barrier calculated for that. Somewhere on its path other bonds changed too, or an inhibitor was pushed up. The full layer has an easier path, which does worse without the missing molecule.", "r²SCAN+rVV10": 0.93, "rev-vdW-DF2": 1.06, "optB88-vdW": 0.77}, {"member": "Hacac [acetylacetone (enol)]", "note": "No further reaction was searched, since in the learned potential the precursor reacts freely with the face itself. The products of scission of its Hf–NMe₂ bond didn't keep their bonds as DFT relaxed them."}, {"member": "Si(nPr)(OMe)₃ [trimethoxy(propyl)silane]", "note": "Hf(NMe₂)₄ → Hf(NMe₂)₃* + NMe₂*.", "r²SCAN+rVV10": -2.76, "rev-vdW-DF2": -2.56, "optB88-vdW": -2.79}, {"member": "SiMe₂(NMe₂)₂ [bis(dimethylamino)dimethylsilane]", "note": "Hf(NMe₂)₄ → Hf(NMe₂)₃* + NMe₂*. Somewhere on its path other bonds changed too, or an inhibitor was pushed up.", "r²SCAN+rVV10": -2.68, "rev-vdW-DF2": -2.42, "optB88-vdW": -2.66}, {"member": "SiMe₃(NMe₂) [(dimethylamino)trimethylsilane]", "note": "Hf(NMe₂)₄ → Hf(NMe₂)₃* + NMe₂*. Somewhere on its path other bonds changed too, or an inhibitor was pushed up.", "r²SCAN+rVV10": -2.67, "rev-vdW-DF2": -2.48, "optB88-vdW": -2.66}, {"member": "aniline", "note": "[C₆H₅N]H* + Hf(NMe₂)₄ → [C₆H₅N]Hf(NMe₂)₃* + HNMe₂, where the inhibitor's group is in square brackets. Somewhere on its path other bonds changed too, or an inhibitor was pushed up.", "r²SCAN+rVV10": 0.64, "optB88-vdW": 0.7}, {"member": "butanal", "note": "Hf(NMe₂)₄ → C₈H₂₃HfN₄* + H*, by C–H scission. Its product has a HfC₈H₂₃N₄ with no bond to the face or the layer. Whether that would stay wasn't calculated. Somewhere on its path inhibitors have moved across the face, with no barrier calculated for that.", "r²SCAN+rVV10": 0.26, "rev-vdW-DF2": 0.32, "optB88-vdW": -0.05}, {"member": "pyridine", "note": "Hf(NMe₂)₄ → C₈H₂₃HfN₄* + H*, by C–H scission. Its top is a constrained structure, and no saddle. The single point of the reaction's top lies 0.12 eV below the run that made its structure, so the two are probably in different electronic states.", "rev-vdW-DF2": 1.0, "optB88-vdW": 0.66}]}]}